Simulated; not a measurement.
{"formula": "La5Rh4Si10", "space_group": "P4/mbm", "property": "orbital make-up of the electronic states", "method": {"name": "r²SCAN, with Löwdin's projections of the states", "program": "our DFT code", "known_error": "In our tests on 61 crystals, our DFT code and VASP agreed within 0.05 eV on a centre and 1 point on a share nine times in ten, but another choice of orbitals often changes a share by 10 to 60% of itself, and typically moves a centre by 0.1 eV, or by 0.3 for an early metal's d and 0.7 for a metal's p."}, "notes": ["Our DFT code projects the states on free atoms' orbitals, made orthogonal by Löwdin's method, and our own script averages over energy, so counts and shares are approximate.", "A shell's centre is the mean energy of the middle 80% of its filled states, over all its element's atoms, and its marks are the means around their 10% and 90% points. Its count includes its share of the bonds, so a formally empty shell has one too.", "Energies are from the Fermi level, and states are counted down to −12 eV, or −17 for La 5d and Si 3p. A shell may have gaps between its marks, so its centre is a mean and needn't be a level. Weight in a distant band can pull a mark far out, and the centre too.", "Densities of states are of both spins, and are converged to about 5%, except beside narrow peaks and in dips. Those at the Fermi level are averaged over about 0.1 eV, so beside a steep edge they take in its tail.", "The rest of the states lies in shells that aren't named, such as most elements' outer s, or in no orbital, as between the atoms. Most metals' empty p shells aren't projected on, so their neighbours' counts and shares take in part of that weight.", "The d shell of La is wide enough to take in part of the neighbours' states, so its weight in the filled states and at the Fermi level can be too high.", "The f shell of La is empty in the free atom, so its count is mixed in from other states, and its weight in the filled states and at the Fermi level depends much on the projection."], "structure": {"cell": {"a": 12.974, "c": 4.43}, "sites": [["La", "2a", 0, 0, 0], ["La", "4h", 0.1105, 0.6105, 0.5], ["La", "4h", 0.3204, 0.8204, 0.5], ["Rh", "8i", 0.022, 0.2425, 0], ["Si", "4g", 0.4336, 0.9336, 0], ["Si", "8i", 0.1579, 0.7972, 0], ["Si", "8j", -0.0109, 0.1665, 0.5]], "relaxed_in": "r²SCAN", "starting_structure": "a guess, made by putting other elements into a known structure and scaling its cell"}, "values": {"filled_shells": {"La 5d": {"electrons_per_atom": 2.3, "centre_eV": -2.67, "lower_mark_eV": -7.9, "upper_mark_eV": -0.4}, "La 4f": {"electrons_per_atom": 0.2, "centre_eV": -1.78, "lower_mark_eV": -5.3, "upper_mark_eV": -0.2}, "Rh 4d": {"electrons_per_atom": 8.3, "centre_eV": -2.82, "lower_mark_eV": -4.7, "upper_mark_eV": -1.0}, "Si 3p": {"electrons_per_atom": 2.7, "centre_eV": -2.83, "lower_mark_eV": -7.5, "upper_mark_eV": -0.5}}, "states_at_the_fermi_level_per_eV_per_atom": 0.48, "mean_states_per_eV_per_atom_in_ranges_from_the_fermi_level": {"−1.5 to 0 eV": 0.74, "−0.3 to 0 eV": 0.62, "0 to 0.3 eV": 0.41, "0 to 1.5 eV": 0.33}, "shares_at_the_fermi_level_percent": {"Si 3p": 38, "La 5d": 29, "Rh 4d": 19, "La 4f": 4, "the rest": 10}, "states_at_the_fermi_level_per_eV_per_atom_of_its_element": {"La 5d": 0.53, "La 4f": 0.08, "Rh 4d": 0.44, "Si 3p": 0.34}}, "ground_state": {"method": "r²SCAN", "program": "our DFT code", "energy_above_hull_meV_per_atom": 160, "magnetic_order": "none"}, "notes_on_the_results": {"notes": ["Within 1.5 eV of the Fermi level the density of states, per eV and atom and averaged over about 0.1 eV, is highest (1.00) at −1.05 eV. Within 1.5 eV of the Fermi level it is lowest (0.25) at +1.10 eV."]}, "run_times": {"this_property": ["Our DFT code, r²SCAN single point with density of states (38 atoms, 72 k-points, 375-point k-mesh for the density of states): 2.4 min on 16 vCPUs (Intel Xeon)."]}}